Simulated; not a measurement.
{"material": "P2₁2₁2 Pd₇Se₄(010) on Fm-3m GeTe(110)", "family": "metals on semiconductors and insulators", "design": {"substrate": "GeTe Fm-3m", "film": "Pd7Se4", "fit": 1}, "method": "One abrupt interface between two stoichiometric slabs in vacuum, at 0 K, with the film strained to the substrate. Indices are on the axes of each space group's standard setting. Each crystal was relaxed beforehand in r²SCAN+rVV10 in VASP. The learned potential PET-MAD ranked its faces and endings, and with D3 chose the arrangement, and but for magnetic metals and some other magnets set the film's thinning and inner displacements and each slab's far face, which DFT holds as they are. r²SCAN+rVV10 in our DFT code (PAW, 480 eV, dipole correction) relaxed up to 6 Å on each side of the interface, and the same atoms of each slab alone, for up to three pairs of endings. The values are those of the pair with the highest work of separation less the cost of its two cuts, which is the potential's less what the bare slabs gain in DFT. That pair's bare film is then compared, by its shape, with a table, made once beforehand, of the substrates that this library's calculations relaxed for the same cut of its face. Here the most like of them lies clearly above the lowest in a cell that tiles this one, of those with no more paired anions. So the film is also started from that lowest slab, strained to fit, and relaxed and run in the same way as the search's. It ends 0.40 J/m² lower, so the work of separation, the film's bare levels and the dipole are that film's. Band edges are those of the unstrained bulk crystals in HSE06, plus any spin–orbit shift, lined up by the atoms' potentials in each slab's middle, and followed to the interface along any field there. The spin–orbit shifts of GeTe are HSE06's own, on that build. They're how far the whole zone's edges move, against the mean potential, when the coupling is turned on.", "check_against_measurements": {"summary": "The barriers were compared with published measurements on 249 pairs, whatever face was measured and with a pair's two barriers related by its measured gap, and were 0.45 eV off for electrons and 0.53 for holes (root mean square), with the largest misses on wide gaps. Their differences between two substrates under one metal beat predicting none, though for electrons only narrowly without the gaps of over 5 eV, but those between two metals on one substrate didn't: they were 0.44 eV off against 0.38, though 70% of those measured at 0.2 eV or more had the right sign. The works were compared with those of 62 pairs, mostly from liquid drops on ceramics or glass and then raised by 28% (the median by which the solid metals' calculated surface energies exceed their liquids' measured surface tensions), and were 0.76 J/m² too high on average, most of all on nitrides, SiC and diamond, and their differences were worse than predicting none (1.04 against 0.54 J/m²). The dipole is unchecked. Where two metals' barriers were calculated to differ by 0.65 eV or more, the measured difference was typically a third of that, so a ranking of metals is the calculation's, and may not hold in real contacts. The 25 electron barriers that were calculated at 0.6 eV or less, with 1.5 eV or more for holes, were 0.5 eV too low on average. About a fifth of the library was added after this comparison: most of its magnets, ordered alloys and semimetals, every crystal of over 24 atoms, and those with Pr, Nd or a noble gas. Eleven electron barriers with those metals, seven of them Cr's, were then 0.77 eV off, or 0.43 without Cr on BN, which was 2.2 eV too low. Three more were stopped unfinished.", "properties": {"electron barrier": {"bar": "missed, with an error in a change of substrate of 0.63 eV, against a bar of 0.40 and 1.31 for predicting no change", "least_change_taken_as_resolved": "0.65 eV"}, "hole barrier": {"bar": "missed, with an error in a change of substrate of 0.80 eV, against a bar of 0.40 and 1.71 for predicting no change", "least_change_taken_as_resolved": "0.8 eV"}}, "failed": {"a barrier's change between two metals on one substrate": "an error of 0.44 eV, against a bar of 0.40 and 0.38 for predicting no change", "work of separation": "an error in a change of 1.04 J/m², against a bar of 0.45 and 0.54 for predicting no change"}}, "known_limit": "Against measurements of liquid metals on crystals with a gap, this method's works of separation did worse than predicting no change. They are those of ideal, clean faces, and can be many times the measured ones, above all on diamond, SiC and nitrides. Our DFT code often warns that a k-mesh, which is shifted off Γ, lacks the crystal's symmetry. For 107 bulk crystals with that warning, the HSE06 gaps were within 0.1 eV of VASP's. Its effect on the slabs is untested.", "warnings": ["Nothing tests how far the two crystals would react in time, or whether this interface could be grown. Other faces, endings or oxygen contents can give very different values."], "caution": "Some of these results are doubtful; see the notes after them.", "substrate": {"formula": "GeTe", "space_group": "Fm-3m", "lattice_lengths_A": [5.945, 5.945, 5.945], "face": "(110)", "cells_in_the_ending": 1, "outer_planes_before_relaxing": "GeTe, GeTe at 2.1 Å", "on_the_relaxed_bare_face": "each element's outermost atom lies at a depth of 0.0 Å for Te and 0.3 Å for Ge", "hse06_gap_eV": 0.26, "r2scan_rvv10_gap_without_spin_orbit_coupling_eV": 0.12, "spin_orbit_coupling_included": true, "bare_ionisation_energy_eV": 4.53, "bare_electron_affinity_eV": 4.27}, "film": {"formula": "Pd7Se4", "space_group": "P2_12_12", "lattice_lengths_A": [6.988, 10.298, 5.315], "face": "(010)", "cells_in_the_ending": 1, "outer_planes_before_relaxing": "Pd, Pd at 0.5 Å, PdSe₂ at 1.4 Å, Pd at 2.2 Å", "on_the_relaxed_bare_face": "each element's outermost atom lies at a depth of 0.0 Å for Se and 0.4 Å for Pd", "note": "The lattice lengths are the unstrained crystal's, and the bare levels the strained film's.", "bare_work_function_eV": 5.12}, "fit": "2 cells of Pd₇Se₄(010) on 3 of GeTe(110), with [100] along [1-1-2], in 75.0 Å² and 132 atoms; the film is strained by +4.2% and −3.1% in the plane and +0.5% along its normal", "values": {"electron_barrier_eV": 0.53, "hole_barrier_eV": -0.26, "work_of_separation_J_per_m2": 1.37, "shortest_distance_across_A": 2.39, "interface_dipole_eV": 0.32}, "standard_errors": {"electron_barrier_eV": 0.26, "hole_barrier_eV": 0.26, "interface_dipole_eV": 0.26}, "definitions": {"electron_barrier_eV": "The substrate's conduction edge less the Fermi level.", "hole_barrier_eV": "The Fermi level less the substrate's valence edge.", "work_of_separation_J_per_m2": "The energy to part the interface into two relaxed slabs, with the film still strained.", "shortest_distance_across_A": "The shortest distance between an atom of the substrate and one of the film.", "interface_dipole_eV": "How far joining raises the film's levels against the substrate's, from where a common vacuum level puts them.", "standard_errors": "Rough allowances for tied endings, a field in a slab, charge in r²SCAN's bands or a semimetal's gap on the k-mesh. They aren't statistical, and leave out the method's own error."}, "search": ["the learned potential PET-MAD, with D3's dispersion, relaxed 32 placings of 2 pairs of endings, and has a work of separation of 1.76 J/m² for this one, against its own bare slabs", "GeTe ends, before relaxing and in one cell of its face, in GeTe, GeTe at 2.1 Å", "Pd₇Se₄ ends, before relaxing and in one cell of its face, in Pd, Pd at 0.5 Å, PdSe₂ at 1.4 Å, Pd at 2.2 Å", "Pd₇Se₄ is chiral, and the search may have laid it in either hand"], "other_endings": ["with Pd₇Se₄ ending in PdSe, PdSe at 0.6 Å, Pd at 1.5 Å, Pd at 2.0 Å, the search's own cells rank 0.64 J/m² behind in the same DFT, and that pair was taken no further"], "bonding": "shortest distance across 2.39 Å (Pd–Ge, the film's atom first); contacts within 1.17 times their covalent radii and 0.7 Å of both atoms' shortest: Pd–Ge 10.7 per nm² at 2.39–2.60 Å, Pd–Te 5.3 per nm² at 2.58–2.72 Å", "structure": {"cell_A": [[4.204, 5.945, 0.0], [-8.407, 5.945, 0.0], [0.0, 0.0, 50.4]], "symbols": "Ge Te Ge Te Ge Te Ge Te Ge Te Ge Te Ge Te Ge Te Ge Te Ge Te Ge Te Ge Te Ge Te Ge Te Ge Te Ge Te Ge Te Ge Te Ge Te Ge Te Ge Te Ge Te Ge Te Ge Te Ge Te Ge Te Ge Te Ge Te Ge Te Ge Te Ge Te Ge Te Ge Te Se Pd Pd Se Pd Pd Pd Se Se Pd Pd Se Pd Pd Se Pd Pd Pd Se Se Pd Pd Se Pd Pd Se Pd Pd Pd Se Se Pd Pd Se Pd Pd Se Pd Pd Pd Se Se Pd Pd Se Pd Pd Se Pd Pd Pd Se Se Pd Pd Se Pd Pd Se Pd Pd Pd Se Se Pd Pd", "substrate_atoms": 66, "positions_from_the_learned_potential_A": [[-4.2, 6.12, 6.87], [-4.2, 8.83, 6.58], [-2.1, 8.98, 8.47], [-2.1, 5.88, 8.71], [-4.2, 6.14, 10.99], [-4.2, 8.86, 10.91], [-2.1, 8.92, 12.95], [-2.1, 5.94, 12.95], [-4.2, 5.94, 15.05], [-4.2, 8.92, 15.05], [-2.1, 8.92, 17.15], [-2.1, 5.94, 17.15], [-4.2, 5.94, 19.25], [-4.2, 8.92, 19.25], [-2.1, 8.92, 21.35], [-2.1, 5.94, 21.35], [-4.2, 5.77, 23.5], [-4.21, 8.96, 23.38], [-2.13, 8.73, 25.76], [-2.06, 5.91, 25.6], [-2.86, 5.31, 28.9], [-4.32, 8.87, 27.6], [0.0, 0.17, 6.87], [0.0, 2.89, 6.58], [2.11, 3.04, 8.47], [-6.3, 5.88, 8.71], [0.0, 0.19, 10.99], [-0.0, 2.92, 10.91], [-6.31, 8.92, 12.95], [-6.31, 5.94, 12.95], [0.0, 0.0, 15.05], [0.0, 2.97, 15.05], [2.1, 2.97, 17.15], [-6.31, 5.94, 17.15], [0.0, 0.0, 19.25], [0.0, 2.97, 19.25], [2.1, 2.97, 21.35], [-6.31, 5.94, 21.35], [-4.11, 11.77, 23.52], [-0.02, 3.01, 23.35], [-6.21, 8.77, 25.53], [-6.29, 5.96, 25.52], [-7.0, 6.36, 28.31], [-0.01, 2.76, 27.43], [0.0, 6.12, 6.87], [0.0, 8.83, 6.58], [-2.1, 3.04, 8.47], [2.1, 5.88, 8.71], [0.0, 6.14, 10.99], [-0.0, 8.86, 10.91], [-2.1, 2.97, 12.95], [2.1, 5.94, 12.95], [0.0, 5.94, 15.05], [-0.0, 8.92, 15.05], [-2.1, 2.97, 17.15], [2.1, 5.94, 17.15], [0.0, 5.94, 19.25], [-0.0, 8.92, 19.25], [-2.1, 2.97, 21.35], [2.1, 5.94, 21.35], [0.02, 5.8, 23.57], [-4.22, 2.99, 23.38], [-2.22, 2.73, 25.63], [2.13, 5.91, 25.55], [0.1, 5.57, 27.42], [-4.23, 2.99, 27.63], [-4.53, 7.29, 43.82], [-2.21, 7.95, 43.48], [-4.27, 5.02, 43.06], [0.13, 8.53, 43.22], [-1.62, 5.61, 42.25], [-3.31, 9.69, 41.74], [-3.35, 3.5, 40.88], [-5.47, 4.99, 40.89], [-2.57, 7.46, 40.93], [-4.85, 7.34, 40.03], [-0.63, 7.19, 39.53], [-2.65, 4.57, 38.65], [-5.02, 3.94, 38.57], [-2.97, 6.92, 38.07], [-3.15, 9.38, 38.01], [-5.59, 6.22, 37.11], [0.22, 8.22, 36.59], [-3.92, 8.39, 35.74], [-1.82, 6.91, 35.74], [-4.66, 4.46, 35.75], [-2.39, 4.56, 34.88], [-6.64, 4.71, 34.41], [-4.65, 7.32, 33.46], [-2.29, 7.95, 33.34], [-4.25, 4.94, 32.97], [0.07, 8.38, 32.86], [-1.64, 5.67, 31.84], [-3.38, 9.76, 31.34], [-3.25, 3.47, 30.59], [-5.37, 4.96, 30.8], [-2.66, 7.55, 30.63], [-4.82, 6.91, 29.33], [-0.69, 6.94, 29.2], [-0.32, 4.32, 43.82], [1.99, 4.98, 43.48], [-0.07, 2.05, 43.06], [-4.08, 11.5, 43.22], [-5.82, 8.58, 42.25], [0.9, 6.72, 41.74], [-7.55, 6.48, 40.88], [-1.26, 2.02, 40.89], [1.63, 4.48, 40.93], [-0.65, 4.37, 40.03], [-4.83, 10.16, 39.53], [-6.85, 7.54, 38.65], [-0.82, 0.96, 38.57], [1.24, 3.95, 38.07], [1.06, 6.41, 38.01], [-1.39, 3.25, 37.11], [-3.98, 11.19, 36.59], [0.28, 5.42, 35.74], [2.38, 3.94, 35.74], [-0.46, 1.48, 35.75], [-6.59, 7.53, 34.88], [1.75, 7.68, 34.41], [-0.43, 4.36, 33.45], [1.94, 4.97, 33.46], [-0.1, 1.99, 32.99], [-4.16, 11.4, 32.94], [-5.84, 8.71, 31.87], [0.99, 6.56, 31.44], [-7.32, 6.66, 30.75], [-1.16, 1.94, 30.74], [1.7, 4.46, 30.37], [-0.72, 4.19, 29.64], [-4.66, 11.02, 29.04]], "relaxed_positions_A": [[-4.2, 6.12, 6.87], [-4.2, 8.83, 6.58], [-2.1, 8.98, 8.47], [-2.1, 5.88, 8.71], [-4.2, 6.14, 10.99], [-4.2, 8.86, 10.91], [-2.1, 8.92, 12.95], [-2.1, 5.94, 12.95], [-4.2, 5.94, 15.05], [-4.2, 8.92, 15.05], [-2.1, 8.92, 17.15], [-2.1, 5.94, 17.15], [-4.2, 5.94, 19.25], [-4.2, 8.92, 19.25], [-2.1, 8.92, 21.35], [-2.1, 5.94, 21.35], [-4.17, 5.77, 23.39], [-4.2, 8.94, 23.4], [-2.18, 8.76, 25.71], [-2.06, 5.91, 25.62], [-2.94, 5.16, 28.82], [-4.32, 8.9, 27.62], [0.0, 0.17, 6.87], [0.0, 2.89, 6.58], [2.11, 3.04, 8.47], [-6.3, 5.88, 8.71], [0.0, 0.19, 10.99], [-0.0, 2.92, 10.91], [-6.31, 8.92, 12.95], [-6.31, 5.94, 12.95], [0.0, 0.0, 15.05], [0.0, 2.97, 15.05], [2.1, 2.97, 17.15], [-6.31, 5.94, 17.15], [0.0, 0.0, 19.25], [0.0, 2.97, 19.25], [2.1, 2.97, 21.35], [-6.31, 5.94, 21.35], [-4.1, 11.76, 23.52], [-0.01, 2.98, 23.35], [-6.22, 8.76, 25.55], [-6.27, 5.94, 25.56], [-6.98, 6.4, 28.3], [-0.01, 2.72, 27.41], [0.0, 6.12, 6.87], [0.0, 8.83, 6.58], [-2.1, 3.04, 8.47], [2.1, 5.88, 8.71], [0.0, 6.14, 10.99], [-0.0, 8.86, 10.91], [-2.1, 2.97, 12.95], [2.1, 5.94, 12.95], [0.0, 5.94, 15.05], [0.0, 8.92, 15.05], [-2.1, 2.97, 17.15], [2.1, 5.94, 17.15], [0.0, 5.94, 19.25], [0.0, 8.92, 19.25], [-2.1, 2.97, 21.35], [2.1, 5.94, 21.35], [0.03, 5.78, 23.57], [-4.22, 2.98, 23.38], [-2.23, 2.72, 25.6], [2.1, 5.88, 25.57], [0.03, 5.6, 27.46], [-4.24, 3.04, 27.57], [-4.5, 7.22, 43.82], [-2.19, 7.88, 43.47], [-4.24, 4.95, 43.05], [0.15, 8.46, 43.21], [-1.59, 5.54, 42.24], [-3.28, 9.62, 41.74], [-3.32, 3.43, 40.88], [-5.44, 4.92, 40.89], [-2.55, 7.38, 40.93], [-4.83, 7.27, 40.03], [-0.6, 7.12, 39.52], [-2.62, 4.5, 38.64], [-5.0, 3.86, 38.57], [-2.94, 6.85, 38.07], [-3.12, 9.31, 38.01], [-5.56, 6.15, 37.11], [0.25, 8.15, 36.59], [-3.9, 8.32, 35.73], [-1.8, 6.84, 35.74], [-4.63, 4.38, 35.74], [-2.36, 4.49, 34.88], [-6.6, 4.65, 34.39], [-4.63, 7.3, 33.42], [-2.28, 7.94, 33.32], [-4.22, 4.92, 32.95], [0.08, 8.36, 32.88], [-1.61, 5.7, 31.81], [-3.35, 9.7, 31.33], [-3.21, 3.42, 30.63], [-5.35, 4.92, 30.76], [-2.6, 7.54, 30.54], [-4.79, 6.92, 29.33], [-0.51, 7.08, 29.25], [-0.3, 4.25, 43.82], [2.02, 4.9, 43.47], [-0.04, 1.98, 43.05], [-4.05, 11.43, 43.21], [-5.8, 8.51, 42.24], [0.92, 6.64, 41.74], [-7.53, 6.4, 40.88], [-1.24, 1.95, 40.89], [1.66, 4.41, 40.93], [-0.62, 4.3, 40.03], [-4.81, 10.09, 39.52], [-6.82, 7.47, 38.64], [-0.79, 0.89, 38.57], [1.26, 3.87, 38.07], [1.08, 6.34, 38.01], [-1.36, 3.18, 37.11], [-3.95, 11.12, 36.59], [0.31, 5.35, 35.73], [2.41, 3.87, 35.74], [-0.43, 1.41, 35.74], [-6.57, 7.46, 34.88], [1.78, 7.62, 34.4], [-0.41, 4.34, 33.42], [1.97, 4.92, 33.43], [-0.08, 1.95, 32.99], [-4.12, 11.37, 32.94], [-5.83, 8.7, 31.85], [1.03, 6.56, 31.47], [-7.29, 6.62, 30.77], [-1.12, 1.93, 30.72], [1.72, 4.48, 30.38], [-0.71, 4.25, 29.56], [-4.62, 11.03, 29.07]], "largest_force_eV_per_A": 0.018}, "notes_on_the_results": {"warnings": ["Spin–orbit coupling may close or invert GeTe's gap, so its edges may be out by a few tenths of an eV.", "The Fermi level has reached r²SCAN's own valence band, whose carriers hold it back, so the barriers are less sure. The edges are read just behind the relaxed atoms.", "A negative barrier's size isn't reliable, since the edges were corrected after the charge had settled, and the k-mesh misses the band's extremum. It means that there is little or no barrier, and that the other is about the gap.", "The joined cell has rearranged, moving an atom of Ge in GeTe by 1.9 Å, and another search could end elsewhere.", "The crystals have begun to react or mix, and the values include that. These atoms have lost at least half of their shortest bonds to their own crystal, and are bonded to the other: 1 Ge of GeTe (from Te to Pd).", "Alone, the slab of Pd₇Se₄ has rearranged, moving an atom of Pd by 3.1 Å. Its bare levels are that slab's, and the work is measured against it.", "The joined cell is the search's own, and wasn't started again from the lower bare film, so it may not be the lowest. A lower one would have a higher work, and could have another line-up and dipole.", "The comparison with measurements had each search's own bare slabs and joined cell, so it doesn't test a work that is found this way.", "The comparison with measurements had no search of the whole zone, and took every spin–orbit shift from r²SCAN, so it doesn't test how the edges of GeTe are found here."]}, "run_times": ["structure search with the learned potential PET-MAD and D3 (132 atoms): 195 s on 16 vCPUs (Intel Xeon).", "r²SCAN+rVV10 potentials and edges of a bulk crystal in our DFT code (2 atoms): 3 s on 16 vCPUs (AMD EPYC).", "HSE06 band edges of a bulk crystal in our DFT code (2 atoms): 5 s on 16 vCPUs (AMD EPYC).", "r²SCAN+rVV10 relaxation of a slab in our DFT code, 5 runs (66 to 132 atoms): 64 to 833 s each on 16 vCPUs (AMD EPYC, Intel Xeon).", "r²SCAN+rVV10 single point of a slab in our DFT code, 2 runs (132 atoms): 476 to 636 s each on 60 vCPUs (Intel Xeon).", "r²SCAN+rVV10 single point of a slab in our DFT code, 3 runs (66 atoms): 116 to 333 s each on 16 vCPUs (AMD EPYC, Intel Xeon).", "r²SCAN+rVV10 relaxation of the film that starts from the table's slab in our DFT code (66 atoms): 119 s on 16 vCPUs (Intel Xeon).", "r²SCAN+rVV10 single point of the film that starts from the table's slab in our DFT code (66 atoms): 360 s on 16 vCPUs (Intel Xeon).", "HSE06 band edges of GeTe, at listed points and over the zone, in our DFT code (2 atoms): 10 s on 16 vCPUs (AMD EPYC).", "HSE06 band edges of GeTe over the zone, without and with spin–orbit coupling, each started from r²SCAN, in our DFT code (2 atoms): 27 s on 16 vCPUs (Intel Xeon)."]}